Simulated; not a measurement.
{"subject": "Segregation of Zn to the Σ5 (210)[001] symmetric tilt boundary of Cu (fcc)", "series": ["Guests at the Σ5 (210)[001] symmetric tilt boundary of Cu (fcc), in which the guest changes", "Zn at the grain boundaries of Cu (fcc), in which the boundary changes", "Zn at the Σ5 (210)[001] symmetric tilt boundary of fcc metals, in which the host changes"], "method": "Plane-wave PAW r²SCAN, at a cutoff of 450 eV, with no spin–orbit coupling, zero-point energy or entropy. The periodic cell has 180 sites and one guest for every 0.86 nm² of the boundary, 8.8 Å from its images. Its size is fixed, and its second boundary, whose atoms are held, is 12.3 Å away. The learned potential PET-MAD proposed forms at the boundary from 20 starts. r²SCAN relaxed 6 of those forms, mostly the likeliest to be lowest. The perfect crystal, in a cell of 108 sites, was searched likewise. The starts had the guest both on sites and in holes, and an atom that it replaces goes to the perfect crystal. A guest beside a vacancy wasn't tried, and a large one may lie lower there. Relaxations ran to 0.015 eV/Å, looser than the program's default, on 4 k-points with a Gaussian smearing of 0.25 eV. Each energy is a single point on 27 k-points, at a smearing of 0.15 eV, with a search for lower electronic states, extrapolated to no smearing. In those the program solves a few k-points and interpolates to the rest, which isn't its default, and the search's trials take a coarser mesh. The other cells' meshes are about as dense. The other methods are such single points on r²SCAN's lowest structures, scaled to their own volume of Cu: PBEsol (360 eV, lengths × 0.9964) and RPBE (360 eV, lengths × 1.0269). Neighbours are an element's atoms up to 1.25 times as far as its nearest. A segregation energy is a form's energy less that of the guest's lowest form in the perfect crystal, so a negative one means that the boundary binds it. Whether the guest would dissolve or precipitate isn't tested.", "known_errors": "In our tests on 14 cases in metals, twice the area moved the lowest segregation energy by 0.04 eV on average (6% of the mean size, and at most 0.20 eV), and the change in the work of separation by 0.05 eV on average (5% of the mean size, and at most 0.39 eV). Harder searches on other potentials found a form over 0.05 eV lower, in the bulk or at the boundary, in none of 40 random cases, and on the faces in 1 of 40.", "lab_check": "This sort missed its lab check, of segregation energies in metals. Differences between guests' enthalpies in one metal were off by 0.43 eV, or 139% of their measured size. The median of three of our higher-energy boundaries stood for a polycrystal. Ours is the lowest site's energy at 0 K, while a measurement is made hot, and averages over many sites.", "clean_boundary": {"method": "r²SCAN", "crystal": "fcc", "sigma": 5, "disorientation_deg": 36.87, "energy_J_m2": 0.999, "excess_volume_A": 0.35, "work_of_separation_J_m2": 2.86, "roomiest_hole_radius_A": 2.02, "roomiest_hole_radius_in_the_bulk_A": 1.79, "repeat_in_coincidence_cells": 1, "found_by": "A search of 1,082 trials on interatomic potentials, ranked by the learned PET-MAD, varied the grains' slide, the boundary's number of atoms and its repeat, at the crystal's composition. r²SCAN relaxed the lowest candidates, and this is the lowest of those that ended soundly, or the simplest that ties with it."}, "in_the_perfect_crystal": [{"form": "in place of Cu", "r²SCAN": {"site_without_the_guest": {"neighbours": "12 Cu at a mean 2.53 Å", "Voronoi_volume_A3": 11.4}, "guest_to_neighbours_A": {"Cu": [2.54, 2.54, 2.54, 2.54, 2.54, 2.54, 2.54, 2.54, 2.54, 2.54, 2.54, 2.54]}, "guest_Voronoi_volume_A3": 11.6, "largest_move_of_the_host_A": 0.02, "guest_Bader_charge_e": 0.24}}], "at_the_boundary": [{"form": "in place of Cu, on the plane (the roomiest site)", "such_places_per_nm2": 7.0, "r²SCAN": {"site_without_the_guest": {"neighbours": "12 Cu at a mean 2.63 Å", "Voronoi_volume_A3": 13.3}, "guest_to_neighbours_A": {"Cu": [2.62, 2.62, 2.62, 2.62, 2.64, 2.64, 2.64, 2.64, 2.67, 2.67, 2.7, 2.71]}, "guest_Voronoi_volume_A3": 13.6, "largest_move_of_the_host_A": 0.05, "guest_Bader_charge_e": 0.27, "segregation_energy_eV": -0.16}}, {"form": "in place of Cu, 1.1 Å from the plane", "such_places_per_nm2": 13.99, "r²SCAN": {"site_without_the_guest": {"neighbours": "10 Cu at a mean 2.49 Å", "Voronoi_volume_A3": 11.8}, "guest_to_neighbours_A": {"Cu": [2.28, 2.43, 2.47, 2.47, 2.48, 2.48, 2.49, 2.64, 2.64, 2.7]}, "guest_Voronoi_volume_A3": 12.1, "largest_move_of_the_host_A": 0.06, "guest_Bader_charge_e": 0.18, "segregation_energy_eV": -0.09}}, {"form": "in place of Cu, 1.7 Å from the plane", "such_places_per_nm2": 13.99, "r²SCAN": {"site_without_the_guest": {"neighbours": "11 Cu at a mean 2.55 Å", "Voronoi_volume_A3": 12.5}, "guest_to_neighbours_A": {"Cu": [2.46, 2.47, 2.49, 2.58, 2.58, 2.59, 2.59, 2.61, 2.66, 2.67, 2.68]}, "guest_Voronoi_volume_A3": 12.9, "largest_move_of_the_host_A": 0.08, "guest_Bader_charge_e": 0.28, "segregation_energy_eV": -0.08}}, {"form": "in place of Cu, 2.6 Å from the plane", "such_places_per_nm2": 13.99, "r²SCAN": {"site_without_the_guest": {"neighbours": "12 Cu at a mean 2.53 Å", "Voronoi_volume_A3": 11.5}, "guest_to_neighbours_A": {"Cu": [2.46, 2.46, 2.52, 2.54, 2.54, 2.55, 2.55, 2.57, 2.58, 2.59, 2.6, 2.66]}, "guest_Voronoi_volume_A3": 11.7, "largest_move_of_the_host_A": 0.05, "guest_Bader_charge_e": 0.24, "segregation_energy_eV": -0.03}}, {"form": "in place of Cu, 3.4 Å from the plane (the tightest site)", "such_places_per_nm2": 13.99, "r²SCAN": {"site_without_the_guest": {"neighbours": "12 Cu at a mean 2.53 Å", "Voronoi_volume_A3": 11.4}, "guest_to_neighbours_A": {"Cu": [2.42, 2.52, 2.52, 2.52, 2.52, 2.53, 2.53, 2.55, 2.58, 2.58, 2.63, 2.63]}, "guest_Voronoi_volume_A3": 11.6, "largest_move_of_the_host_A": 0.05, "guest_Bader_charge_e": 0.24, "segregation_energy_eV": 0.02}}, {"form": "on a site of Cu, whose atom it has pushed into a hole, on the plane", "such_places_per_nm2": 7.0, "r²SCAN": {"site_without_the_guest": {"neighbours": "12 Cu at a mean 2.63 Å", "Voronoi_volume_A3": 13.3}, "guest_to_neighbours_A": {"Cu": [2.4, 2.53, 2.53, 2.59, 2.59, 2.59, 2.59, 2.7, 2.7, 2.85, 2.85, 2.86, 2.86]}, "guest_Voronoi_volume_A3": 13.0, "largest_move_of_the_host_but_for_the_pushed_atom_A": 0.34, "guest_Bader_charge_e": 0.27, "segregation_energy_eV": 0.19}}], "lowest_form": {"segregation_energy_eV": {"r²SCAN": -0.16, "PBEsol": -0.17, "RPBE": -0.15}, "agreement": "The methods agree on the sign. In r²SCAN, PBEsol and RPBE the boundary binds the guest. They span 0.02 eV, or 12% of the largest."}, "cohesion": {"method": "The cell is parted at the weakest cut that was found for the clean boundary (others may be as weak) by 13 Å of vacuum, with a dipole correction, and relaxed. The change in the work of separation is the guest's energy on the faces less that in its lowest form at the boundary (Rice and Wang's measure), so a positive one strengthens it and a negative one embrittles it. This is ideal brittle parting, with no plasticity, and it matters only as far as the guest gathers there. r²SCAN relaxed 5 of the potential's forms on the faces.", "lab_check": "This sort passed its lab check, of the sign of a guest's effect on cohesion in metals. Most of those measurements are loose, and the size of the change is unchecked.", "with_the_guest_in_its_lowest_form_on_or_just_under_either_face": {"form": "in place of Cu, in the outermost plane of a face", "r²SCAN": {"site_without_the_guest": {"neighbours": "6 Cu at a mean 2.46 Å"}, "guest_to_neighbours_A": {"Cu": [2.47, 2.47, 2.49, 2.51, 2.51, 2.54]}, "largest_move_of_the_host_A": 0.02, "guest_Bader_charge_e": 0.19, "change_in_work_function_eV": -0.03, "segregation_energy_eV": -0.34}, "change_in_work_of_separation_eV_per_guest": {"r²SCAN": -0.18, "PBEsol": -0.2, "RPBE": -0.14}, "at_this_coverage": {"r²SCAN": {"J_m2": -0.03, "percent_of_the_clean_work": -1.2}}, "agreement": "The methods agree on the sign. In r²SCAN, PBEsol and RPBE it lowers the work of separation of the boundary. They span 0.06 eV, or 30% of the largest."}, "with_the_guest_left_where_that_cut_finds_it": "the same form"}, "structure": {"about": "The lowest form at the boundary, relaxed in r²SCAN, in Å, from the guest outwards. The boundary is normal to z.", "cell": [[10.727, 0.0, 0.0], [3.576, 7.995, 0.0], [0.0, 0.0, 24.686]], "atoms": "Zn 0.00 0.00 0.00; Cu 1.80 -0.86 1.70; Cu 1.80 -0.86 -1.70; Cu -1.80 -0.86 1.70; Cu -1.80 -0.87 -1.70; Cu 1.80 1.55 -1.14; Cu -1.81 1.55 -1.14; Cu -1.81 1.56 1.14; Cu 1.81 1.56 1.14; Cu 0.00 0.71 -2.58; Cu 0.00 0.71 2.58; Cu 0.00 -2.45 1.14; Cu 0.00 -2.46 -1.14; Cu 0.00 3.13 -1.68; Cu 0.00 3.14 1.68; Cu 3.58 0.00 0.00; Cu -3.58 -0.01 0.00; Cu 0.00 -1.65 3.41; Cu 0.00 -1.66 -3.41; Cu 1.79 -4.00 0.00; Cu 1.79 4.00 0.00; Cu -1.79 4.00 0.00; Cu 3.58 0.70 -2.57; Cu -3.58 0.70 -2.57; Cu -3.58 0.70 2.57; Cu 3.58 0.71 2.57; Cu 3.58 -2.44 1.13; Cu 3.57 -2.45 -1.13; Cu -3.58 -2.45 1.13; Cu -3.58 -2.45 -1.13; Cu 1.79 2.34 -3.41; Cu -1.79 2.34 -3.41; Cu 1.79 2.34 3.41; Cu -1.79 2.34 3.41; Cu 1.79 -0.08 -4.17; Cu -1.79 -0.08 -4.17; Cu -1.79 -0.07 4.17; Cu 1.79 -0.07 4.17; Cu 1.79 -3.29 2.57; Cu 1.79 -3.29 -2.57; Cu -1.79 -3.30 2.57; Cu -1.79 -3.30 -2.57; Cu 3.58 3.14 -1.68; Cu -3.58 3.14 -1.68; Cu -3.58 3.14 1.68; Cu 3.58 3.14 1.68; Cu 0.00 1.52 -4.98; Cu 0.00 1.52 4.98; Cu -3.58 -1.66 3.41; Cu -3.58 -1.66 -3.41; Cu 3.58 -1.66 3.41; Cu 3.58 -1.66 -3.41; Cu -5.36 -0.86 1.68; Cu -5.36 -0.86 -1.68; Cu 5.36 1.55 -1.13; Cu 5.37 1.55 1.13; Cu 0.00 3.92 -4.16; Cu 0.00 3.92 4.16; Cu -1.79 -2.48 4.97; Cu 1.79 -2.47 4.97; Cu -1.79 -2.48 -4.97; Cu 1.79 -2.48 -4.97; Cu 0.00 -0.87 -5.79; Cu 0.00 -0.87 5.79; Cu 3.58 1.52 -4.97; Cu -3.58 1.52 -4.98; Cu -3.58 1.53 4.98; Cu 3.58 1.52 4.98; Cu 3.58 3.92 -4.16; Cu -3.58 3.92 -4.16; Cu -3.57 3.92 4.16; Cu 3.58 3.92 4.16; Cu 5.36 2.34 -3.41; Cu 5.36 2.34 3.41; Cu -5.36 -0.08 4.17; Cu -5.36 -0.08 -4.17; Cu -5.36 -3.30 2.56; Cu -5.36 -3.30 -2.56; Cu 1.79 3.13 -5.79; Cu -1.79 3.12 -5.79; Cu 1.79 3.13 5.79; Cu -1.79 3.13 5.79; Cu 1.79 0.72 -6.56; Cu -1.79 0.72 -6.56; Cu -1.79 0.73 6.56; Cu 1.79 0.73 6.56; Cu -3.58 -0.87 -5.79; Cu -3.58 -0.87 5.79; Cu 3.58 -0.87 -5.79; Cu 3.58 -0.87 5.79; Cu 0.00 -3.27 -6.56; Cu 0.00 -3.27 6.56; Cu -5.36 -2.48 4.97; Cu -5.36 -2.48 -4.97; Cu 0.00 2.33 -7.38; Cu 0.00 2.33 7.38; Cu -1.79 -1.67 -7.38; Cu 1.79 -1.67 -7.38; Cu -1.79 -1.67 7.38; Cu 1.79 -1.67 7.38; Cu -3.57 -3.27 6.56; Cu -3.58 -3.27 -6.56; Cu 3.58 -3.27 -6.56; Cu 3.58 -3.27 6.56; Cu 0.00 -0.07 -8.19; Cu 0.00 -0.07 8.19; Cu 5.36 3.13 -5.79; Cu 5.36 3.13 5.79; Cu 5.36 0.73 -6.56; Cu 5.37 0.73 6.56; Cu 3.58 2.33 -7.38; Cu -3.58 2.33 -7.38; Cu -3.57 2.33 7.38; Cu 3.58 2.33 7.38; Cu -3.57 -0.07 -8.19; Cu 3.58 -0.07 -8.19; Cu -3.57 -0.07 8.19; Cu 3.58 -0.07 8.19; Cu -1.79 1.51 -8.94; Cu 1.79 1.51 -8.94; Cu -1.79 1.51 8.94; Cu 1.79 1.51 8.94; Cu 1.79 3.93 -8.19; Cu -1.79 3.93 -8.19; Cu 1.79 3.93 8.19; Cu -1.79 3.93 8.19; Cu -5.36 -1.67 -7.38; Cu -5.36 -1.67 7.38; Cu 0.00 -2.49 -8.94; Cu 0.00 -2.49 8.94; Cu -3.57 -2.49 -8.94; Cu 3.58 -2.49 -8.94; Cu -3.57 -2.49 8.94; Cu 3.58 -2.49 8.94; Cu -1.79 -0.85 -9.78; Cu 1.79 -0.85 -9.78; Cu -1.79 -0.85 9.78; Cu 1.79 -0.85 9.78; Cu 0.00 3.15 -9.78; Cu 0.00 3.15 9.78; Cu 5.36 1.51 -8.94; Cu 5.37 1.51 8.94; Cu 5.36 3.93 -8.19; Cu 5.37 3.93 8.19; Cu 0.00 0.72 -10.67; Cu 0.00 0.72 10.67; Cu -3.57 3.15 -9.78; Cu 3.58 3.15 -9.78; Cu -3.57 3.15 9.78; Cu 3.58 3.15 9.78; Cu -5.36 -0.85 -9.78; Cu -5.36 -0.85 9.78; Cu -3.57 0.72 -10.67; Cu 3.58 0.72 -10.67; Cu -3.57 0.72 10.67; Cu 3.58 0.72 10.67; Cu -1.79 -3.28 -10.67; Cu 1.79 -3.28 -10.67; Cu -1.79 -3.28 10.67; Cu 1.79 -3.28 10.67; Cu 0.00 -1.69 -11.21; Cu 0.00 -1.69 11.21; Cu -1.79 2.30 -11.21; Cu 1.79 2.30 -11.21; Cu -1.79 2.30 11.21; Cu 1.79 2.30 11.21; Cu -3.57 -1.69 -11.21; Cu 3.58 -1.69 -11.21; Cu -3.57 -1.69 11.21; Cu 3.58 -1.69 11.21; Cu -5.36 -3.28 -10.67; Cu -5.36 -3.28 10.67; Cu -1.79 -0.15 -12.34; Cu 1.79 -0.15 -12.34; Cu 5.37 2.30 -11.21; Cu 5.37 2.30 11.21; Cu 0.00 3.85 -12.34; Cu -3.57 3.85 -12.34; Cu 3.58 3.85 -12.34; Cu -5.36 -0.15 -12.34"}, "run_times": ["relaxations with the learned potential PET-MAD, which propose the guest's sites, 3 runs (108 to 180 atoms): 167 to 227 s each on 16 vCPUs (AMD EPYC).", "r²SCAN relaxation, 5 runs (108 to 180 atoms): 78 to 217 s each on 8 vCPUs (AMD EPYC).", "r²SCAN single point, with a search for lower electronic states, in the DFT code (108 atoms): 354 s on 16 vCPUs (AMD EPYC).", "r²SCAN single point, with a search for lower electronic states, in the DFT code, 6 runs (108 to 181 atoms): 32 to 83 s each on one H200.", "PBEsol stresses of the perfect crystal, for its lattice, in the DFT code (1 atoms): 4 s on 16 vCPUs (AMD EPYC).", "PBEsol single point, with a search for lower electronic states, in the DFT code, 2 runs (108 atoms): 319 to 584 s each on 8 vCPUs (AMD EPYC).", "RPBE stresses of the perfect crystal, for its lattice, in the DFT code (1 atoms): 5 s on 16 vCPUs (AMD EPYC).", "RPBE single point, with a search for lower electronic states, in the DFT code, 2 runs (108 atoms): 466 to 612 s each on 8 vCPUs (AMD EPYC).", "r²SCAN relaxation, 3 runs (180 to 181 atoms): 10 to 16 s each on one H100.", "r²SCAN relaxation, 10 runs (180 to 181 atoms): 9 to 21 s each on one H200.", "r²SCAN single point, with a search for lower electronic states, in the DFT code, 5 runs (180 to 181 atoms): 63 to 94 s each on one H100.", "PBEsol single point, with a search for lower electronic states, in the DFT code, 3 runs (180 atoms): 28 to 35 s each on one H200.", "RPBE single point, with a search for lower electronic states, in the DFT code, 2 runs (180 atoms): 28 to 31 s each on one H100.", "r²SCAN relaxation (180 atoms): 316 s on 16 vCPUs (AMD EPYC).", "PBEsol single point, with a search for lower electronic states, in the DFT code (180 atoms): 823 s on 16 vCPUs (AMD EPYC).", "RPBE single point, with a search for lower electronic states, in the DFT code (180 atoms): 37 s on one H200.", "RPBE single point, with a search for lower electronic states, in the DFT code (180 atoms): 585 s on 16 vCPUs (AMD EPYC)."]}